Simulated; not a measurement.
{"property": "how strain changes a point defect's energies", "host": "silicon", "formula": "Si", "defect": "Zn on a site of Si paired with Zn on a site of Si", "symbol": "Zn_Si–Zn_Si", "method": "Plane-wave PAW DFT, in a supercell of 256 sites with one k-point away from Γ, Gaussian smearing of 0.01 eV and no symmetry, at 0 K and without vibrations, dispersion or spin–orbit coupling. Each charge starts from its own lowest site, structure and spin, which a search of many sites, rebonded shapes and random moves had found in r²SCAN and HSE06, without strain and with an older build. Other low shapes or spins were tried again here, and any that came lower was taken. HSE06 relaxed the atoms to 0.005 eV/Å without strain, and to 0.01 at each strain of the series. DD-r²SCAN and r²SCAN each moved the atoms again, without strain. Each method has its own lattice and elastic constants, and its cutoff's middle is 390 eV in HSE06, 450 eV in DD-r²SCAN and 450 eV in r²SCAN. DD-r²SCAN is a dielectric-dependent global hybrid on r²SCAN, whose 8.5% of exact exchange is the inverse of r²SCAN's optical permittivity. G₀W₀ gives only the slope of the host's gap, on r²SCAN's orbitals and lattice and among 6×6×6 k-points, and warned that its gap or screening isn't converged. Each relaxed cell was searched for lower electronic states, with an open shell's net spin held. A strained one starts from the unstrained structure and magnetic order, so another form may come lower under strain. Dipoles come from the stress less the perfect supercell's, averaged over the defect's own symmetry. Charged formation energies have Kumagai and Oba's correction, with r²SCAN's static permittivity and its slope in the strain. Their dipoles take the band edge's own slope, in place of the program's estimated offset.", "known_error": "Against measurements, and as a share of their mean size, HSE06 missed the volumes of 12 dopants in Si, Ge, GaAs and diamond by 20% on average, the pressure shifts of 16 levels in Si, Ge, GaAs and InP by 19%, and the traceless dipoles of 6 defects in Si and diamond by 26%, with every clear sign right. Most of those levels' shifts are largely the band's own. No other host was checked, and so no oxide or nitride.", "definitions": "Strain and stress are positive in tension. The conventional cell's a lies along x and its b in the plane of x and y, and tensors are listed as xx, yy, zz, yz, xz and xy. The elastic dipole is minus the formation energy's slope in the strain, with the atoms' chemical potentials fixed. The relaxation volume is that energy's slope in the pressure, where 1 Å³ is 6.24 meV/GPa. It's the crystal's change of volume at a fixed number of sites. An atom's listed neighbours are only its nearest, and may leave out bonds that are over about a tenth longer. A charged defect's values depend on where its electrons go, and have the Fermi level tied to the valence band's top unless they name the conduction band. Where a strain splits either edge, dipoles and slopes take its mean, while the series takes the highest valence state and the lowest conduction one. Under biaxial strain the crystal is a film on the named plane with a free face, and under uniaxial stress a bar along the named direction with free sides, both by linear elasticity. Slopes are for the printed orientation under each equivalent plane or direction. The series takes at each sign the one that lowers the energy most, as if the defect could turn. Each charge is oriented and turned by itself, so the difference of two charges' printed slopes needn't be a level's.", "notes": ["At the charge 0: Another spin lay close in the search, so the spin is uncertain.", "By the search it can also take the charge +1, at which it wasn't strained."], "host_crystal": {"space_group": "Fd-3m", "a_b_c_Å": {"HSE06": [5.439, 5.439, 5.439], "DD-r²SCAN": [5.438, 5.438, 5.438], "r²SCAN": [5.444, 5.444, 5.444]}, "volume_per_atom_Å3": {"HSE06": 20.11, "DD-r²SCAN": 20.1, "r²SCAN": 20.17}, "bulk_modulus_GPa": {"HSE06": 98, "DD-r²SCAN": 99, "r²SCAN": 97}, "elastic_constants_in_HSE06_GPa": {"C11": 169, "C12": 63, "C44": 81}, "band_gap_eV": {"HSE06": 1.14, "DD-r²SCAN": 1.13, "r²SCAN": 0.77}, "gap_under_pressure_meV_per_GPa": {"HSE06": -17.8, "DD-r²SCAN": -17.0, "r²SCAN": -17.7, "G₀W₀": -15.4}, "dipole_to_add_per_unit_charge_for_the_conduction_band_in_HSE06_eV": [-1.7, -1.7, -1.7, 0.0, 0.0, 0.0]}, "states": [{"charge": 0, "net_spin_μB": 2, "structure_in_HSE06": {"point_group_within_0.04_Å": "-3m", "in_words": "One Zn has 3 Si at 2.38 Å and 1 Zn at 2.79 Å, and lies 0.22 Å from a site of Si, which in the perfect crystal has 4 neighbours at a mean 2.35 Å. A second has the same distances. The largest moments, in μB, are 0.13 on Zn, 0.13 on Zn, 0.11 on Si and 0.11 on Si.", "nearest_atoms_Å": ["Zn 0.81 0.81 0.81", "Zn -0.81 -0.81 -0.81", "Si -2.06 -2.06 0.79", "Si 2.06 2.06 -0.79", "Si -2.06 0.79 -2.06", "Si 2.06 -0.79 2.06", "Si -0.79 2.06 2.06", "Si 0.79 -2.06 -2.06"]}, "Bader_charges_and_volumes_in_HSE06": "Zn +0.15 e and 19.2 Å³; Zn +0.15 e and 19.2 Å³", "elastic_dipole_eV": {"HSE06": [4.2, 4.2, 4.2, -3.2, -3.2, -3.2], "DD-r²SCAN": [3.2, 3.2, 3.2, -3.1, -3.1, -3.1], "r²SCAN": [2.8, 2.8, 2.8, -3.0, -3.0, -3.0]}, "relaxation_volume_Å3": {"HSE06": 6.9, "DD-r²SCAN": 5.2, "r²SCAN": 4.7}, "slopes_of_the_formation_energy": {"meV_per_%_of_biaxial_strain": {"(0 0 1), (0 1 0), (1 0 0)": {"HSE06": -53, "DD-r²SCAN": -41, "r²SCAN": -36}}, "meV_per_%_of_strain_under_uniaxial_stress": {"[1 1 0], [0 1 1], [1 0 1]": {"HSE06": 10, "DD-r²SCAN": 14, "r²SCAN": 15}, "[1 -1 0], [1 0 -1], [0 1 -1]": {"HSE06": -59, "DD-r²SCAN": -52, "r²SCAN": -48}}}}, {"charge": -1, "net_spin_μB": 1, "structure_in_HSE06": {"point_group_within_0.04_Å": "2/m", "in_words": "One Zn has 3 Si at 2.34 to 2.40 Å, and lies 0.26 Å from a site of Si, which in the perfect crystal has 4 neighbours at a mean 2.35 Å. A second has the same distances. The largest moments, in μB, are 0.12 on Si and 0.12 on Si.", "nearest_atoms_Å": ["Zn -0.81 0.80 0.86", "Zn 0.81 -0.80 -0.86", "Si 2.07 0.79 -2.03", "Si -2.07 -0.79 2.03", "Si 0.78 2.07 2.02", "Si -0.78 -2.07 -2.02", "Si -2.04 2.05 -0.77", "Si 2.04 -2.05 0.77"]}, "Bader_charges_and_volumes_in_HSE06": "Zn +0.17 e and 18.8 Å³; Zn +0.17 e and 18.8 Å³", "elastic_dipole_eV": {"HSE06": [5.0, 5.0, 2.9, -2.5, 2.5, 6.6], "DD-r²SCAN": [4.1, 4.1, 1.9, -2.5, 2.5, 6.5], "r²SCAN": [3.7, 3.7, 1.5, -2.4, 2.4, 6.4]}, "relaxation_volume_Å3": {"HSE06": 7.0, "DD-r²SCAN": 5.4, "r²SCAN": 4.9}, "relaxation_volume_with_the_Fermi_level_at_the_conduction_band_Å3": {"HSE06": 9.8, "DD-r²SCAN": 8.2, "r²SCAN": 7.7}, "slopes_of_the_formation_energy": {"meV_per_%_of_biaxial_strain": {"(0 0 1)": {"HSE06": -77, "DD-r²SCAN": -68, "r²SCAN": -62}, "(0 1 0), (1 0 0)": {"HSE06": -42, "DD-r²SCAN": -30, "r²SCAN": -25}}, "meV_per_%_of_strain_under_uniaxial_stress": {"[1 1 0]": {"HSE06": -106, "DD-r²SCAN": -101, "r²SCAN": -97}, "[1 -1 0]": {"HSE06": 34, "DD-r²SCAN": 38, "r²SCAN": 39}, "[1 0 -1], [0 1 1]": {"HSE06": 7, "DD-r²SCAN": 12, "r²SCAN": 14}, "[1 0 1], [0 1 -1]": {"HSE06": -47, "DD-r²SCAN": -40, "r²SCAN": -37}}}}, {"charge": -2, "net_spin_μB": 0, "structure_in_HSE06": {"point_group_within_0.04_Å": "-3m", "in_words": "One Zn has 3 Si at 2.34 Å, and lies 0.28 Å from a site of Si, which in the perfect crystal has 4 neighbours at a mean 2.35 Å. A second has the same distances.", "nearest_atoms_Å": ["Zn -0.84 0.84 0.84", "Zn 0.84 -0.84 -0.84", "Si 0.78 2.04 2.04", "Si -0.78 -2.04 -2.04", "Si 2.04 0.78 -2.04", "Si -2.04 2.04 -0.78", "Si 2.04 -2.04 0.78", "Si -2.04 -0.78 2.04"]}, "Bader_charges_and_volumes_in_HSE06": "Zn +0.19 e and 18.5 Å³; Zn +0.19 e and 18.5 Å³", "elastic_dipole_eV": {"HSE06": [4.5, 4.5, 4.5, -4.5, 4.5, 4.5], "DD-r²SCAN": [3.6, 3.6, 3.6, -4.5, 4.5, 4.5], "r²SCAN": [3.2, 3.2, 3.2, -4.5, 4.5, 4.5]}, "relaxation_volume_Å3": {"HSE06": 7.4, "DD-r²SCAN": 5.9, "r²SCAN": 5.3}, "relaxation_volume_with_the_Fermi_level_at_the_conduction_band_Å3": {"HSE06": 13.1, "DD-r²SCAN": 11.3, "r²SCAN": 10.9}, "slopes_of_the_formation_energy": {"meV_per_%_of_biaxial_strain": {"(0 0 1), (0 1 0), (1 0 0)": {"HSE06": -57, "DD-r²SCAN": -46, "r²SCAN": -40}}, "meV_per_%_of_strain_under_uniaxial_stress": {"[1 1 0], [1 0 1], [0 1 -1]": {"HSE06": -75, "DD-r²SCAN": -69, "r²SCAN": -66}, "[1 -1 0], [1 0 -1], [0 1 1]": {"HSE06": 21, "DD-r²SCAN": 27, "r²SCAN": 29}}}}], "levels": [{"transition": "(0/-1)", "above_the_valence_band_eV": {"HSE06": 0.33, "DD-r²SCAN": 0.33, "r²SCAN": 0.21}, "growth_of_its_distance_from_the_valence_band_meV_per_GPa": {"HSE06": 1, "DD-r²SCAN": 1, "r²SCAN": 1}, "growth_of_its_distance_from_the_conduction_band_meV_per_GPa": {"HSE06": -19, "DD-r²SCAN": -18, "r²SCAN": -19}}, {"transition": "(-1/-2)", "above_the_valence_band_eV": {"HSE06": 0.58, "DD-r²SCAN": 0.58, "r²SCAN": 0.45}, "growth_of_its_distance_from_the_valence_band_meV_per_GPa": {"HSE06": 3, "DD-r²SCAN": 3, "r²SCAN": 2}, "growth_of_its_distance_from_the_conduction_band_meV_per_GPa": {"HSE06": -20, "DD-r²SCAN": -20, "r²SCAN": -20}}], "agreement_of_the_methods": "Each of the defect's volumes and slopes has 3 methods. Of the 19 that aren't close to zero, they agree on every sign, and their range is a median 22% of the largest size.", "series_in_HSE06": {"hydrostatic_pressure": {"volume_change_%": [-1.5, 0.0, 1.5], "pressure_GPa": [1.52, 0.0, -1.42], "band_gap_eV": [1.109, 1.136, 1.162], "charge_0": {"change_in_formation_energy_meV": [60, 0, -66], "mean_distance_from_Zn_to_its_3_nearest_Si_Å": [2.371, 2.383, 2.395]}, "charge_-1": {"change_in_formation_energy_meV": [61, 0, -67], "mean_distance_from_Zn_to_its_3_nearest_Si_Å": [2.348, 2.36, 2.371]}, "charge_-2": {"change_in_formation_energy_meV": [65, 0, -72], "mean_distance_from_Zn_to_its_3_nearest_Si_Å": [2.326, 2.337, 2.347]}, "(0/-1)_above_the_valence_band_eV": [0.33, 0.329, 0.328], "(-1/-2)_above_the_valence_band_eV": [0.586, 0.581, 0.577]}, "biaxial_strain_on_(0 0 1)_unless_another_is_named": {"strain_%": [-2.0, -1.0, 0.0, 1.0, 2.0], "stress_GPa": [-3.92, -1.9, 0.0, 1.8, 3.49], "volume_change_per_unit_strain": 1.26, "band_gap_eV": [0.89, 1.015, 1.136, 0.965, 0.799], "rise_of_the_valence_top_beyond_its_mean_slope_meV": [97, 46, 0, 86, 169], "what_spin–orbit_coupling_would_add_to_that_rise_meV": [0, 0, 0, -14, -16], "charge_0": {"change_in_formation_energy_meV": [41, 37, 0, -67, -161], "mean_distance_from_Zn_to_its_3_nearest_Si_Å": [2.364, 2.373, 2.383, 2.393, 2.403]}, "charge_-1": {"plane": ["(0 1 0)", "(0 1 0)", null, "(0 0 1)", "(0 0 1)"], "change_in_formation_energy_meV": [-113, -33, 0, -173, -361], "mean_distance_from_Zn_to_its_3_nearest_Si_Å": [2.34, 2.349, 2.36, 2.369, 2.378]}, "charge_-2": {"change_in_formation_energy_meV": [-138, -48, 0, -241, -497], "mean_distance_from_Zn_to_its_3_nearest_Si_Å": [2.32, 2.328, 2.337, 2.346, 2.356]}, "(0/-1)_above_the_valence_band_eV": [0.176, 0.259, 0.329, 0.223, 0.129], "(-1/-2)_above_the_valence_band_eV": [0.557, 0.567, 0.581, 0.514, 0.445]}, "uniaxial_stress_along_[1 1 0]_unless_another_is_named": {"strain_%": [-1.0, 0.0, 1.0], "stress_GPa": [-1.76, 0.0, 1.7], "volume_change_per_unit_strain": 0.59, "band_gap_eV": [1.027, 1.136, 1.048], "rise_of_the_valence_top_beyond_its_mean_slope_meV": [74, 0, 40], "what_spin–orbit_coupling_would_add_to_that_rise_meV": [-13, 0, -5], "charge_0": {"direction": ["[1 1 0]", null, "[1 -1 0]"], "change_in_formation_energy_meV": [-20, 0, -63], "mean_distance_from_Zn_to_its_3_nearest_Si_Å": [2.381, 2.383, 2.391]}, "charge_-1": {"direction": ["[1 -1 0]", null, "[1 1 0]"], "change_in_formation_energy_meV": [-118, 0, -146], "mean_distance_from_Zn_to_its_3_nearest_Si_Å": [2.358, 2.36, 2.366]}, "charge_-2": {"direction": ["[1 -1 0]", null, "[1 1 0]"], "change_in_formation_energy_meV": [-180, 0, -154], "mean_distance_from_Zn_to_its_3_nearest_Si_Å": [2.335, 2.337, 2.343]}, "(0/-1)_above_the_valence_band_eV": [0.231, 0.329, 0.247], "(-1/-2)_above_the_valence_band_eV": [0.519, 0.581, 0.573]}}, "run_times": ["r²SCAN relaxation and search for lower states of the perfect supercell, in the DFT code (256 atoms): 158 s on 16 vCPUs (AMD EPYC).", "r²SCAN relaxation, in the DFT code, 2 runs (256 atoms): 1,334 to 1,847 s each on 8 vCPUs (Intel Xeon).", "HSE06 relaxation and search for lower states of the perfect supercell, in the DFT code (256 atoms): 30 s on one H200.", "HSE06 relaxation, in the DFT code, 2 runs (256 atoms): 19 to 28 s each on one H100.", "HSE06 relaxation and search for lower states, in the DFT code, 3 runs (256 atoms): 38 to 117 s each on one H100.", "HSE06 relaxations and searches for lower states under strain of the perfect supercell, in the DFT code, 3 runs (256 atoms): 59 to 105 s each on one H100.", "HSE06 relaxations and searches for lower states under strain of the perfect supercell, in the DFT code, 2 runs (256 atoms): 61 to 65 s each on one H200.", "HSE06 relaxations and searches for lower states under strain, in the DFT code, 3 runs (256 atoms): 277 to 292 s each on one H100.", "DD-r²SCAN relaxation and search for lower states of the perfect supercell, in the DFT code (256 atoms): 47 s on one H200.", "DD-r²SCAN relaxation and search for lower states, in the DFT code, 3 runs (256 atoms): 50 to 82 s each on one H100.", "r²SCAN relaxation and search for lower states, in the DFT code, 3 runs (256 atoms): 264 to 1,092 s each on 16 vCPUs (AMD EPYC, AMD EPYC 9755)."]}